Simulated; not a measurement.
{"property": "local vibrational modes of a defect", "host": "bixbyite Y₂O₃", "formula": "Y2O3", "defect": "Hf on a site of Y paired with N on a site of O", "symbol": "Hf_Y–N_O", "charge": "-1", "space_group_of_the_host": "Ia-3", "series": ["Local modes of N on a site of O paired with another defect, in bixbyite Y₂O₃", "Local modes of Hf_Y–N_O in bixbyite Y₂O₃, by charge", "Local modes of Hf_Y–N_O(-1) across hosts"], "method": "Every value is calculated by DFT, and not measured, in the plane-wave PAW program VASP 6.6.1, and is in the meta-GGA r²SCAN unless it's under another method's name. The cell has 80 sites, on the lattice of r²SCAN in our DFT code, with one mean-value k-point, a cutoff of 500 eV and the PAW files Hf_sv_GW, N_GW_new, O_GW_new and Y_sv. Its charge has a uniform background, and its forces no correction for that. Each run began with a rough one in PBEsol, from neutral atoms, whose mismatch in charge can set off a BRMIX warning there. The form and spin that it starts from were the lowest at this charge in HSE06, in a search of many sites, shapes and spins in our DFT code, on an earlier build, in which this charge is stable for some Fermi levels. That leaves out states whose carrier spreads into the host's bands. Such a search misses a lower form in about 4% of cases. r²SCAN relaxed that start, and moved the light atom (N#1) by ±0.02 Å along three axes. The other force constants began as the perfect supercell's in r²SCAN, with guessed springs for new bonds. Those that a local mode needs were then calculated, by further moves along it, until at least 95% of it lay along calculated moves. That analysis is by our own code. To compare methods, the screened hybrid HSE06 and the GGAs PBEsol and RPBE were each set to relax the defect in that cell, and to move it there along the highest of those modes, up to three (only the highest of a degenerate set), allowing for a small change in their shape. All keep that one lattice. Each method's own would change its values. There is no dispersion term, spin–orbit coupling, temperature or zero-point expansion of the lattice.", "lab_check": "For modes of heavier atoms, r²SCAN passed a check against 45 measured lines in semiconductors, with none in an oxide. It found no mode for one. Its harmonic values of the rest were 2.0% off on average and 9% at worst, and its changes between defects in one host were 8% off, with the right sign in 269 of the 270 that were over 3%. HSE06 was about 2% off, and PBEsol and RPBE 3 to 4% too low. Over both H and heavier atoms, 45 isotope shifts were 4.6% off. Most of the measured lines were read in abstracts, reviews and tables, and no mode in a gap of the host's bands was among them.", "known_error": "In 95 defects in oxides, nitrides and other crystals with wide gaps, a cell of about twice this size changed local modes by 0.5% on average and 2.6% at most, but for one that relaxed otherwise. A 2×2×2 k-mesh changed those of about 120 defects by 0.2% on average and 3% at most. Harder PAW files at 950 eV changed 115 defects' modes by 0.5% on average and 7% at most. Moving every atom changed three defects' by at most 0.2%. A mode near a band's edge can count as local in one cell and not in another, and one can be missed if it's weakly localised, above all in a gap, or if it lies mostly on a displaced neighbour. Under 1,000 cm⁻¹ HSE06's values, which come from its forces, are now and then rough. ", "definitions": "A local mode here lies outside the perfect crystal's phonon bands (over 1% above their top, or in a gap and 2.5% clear of them), and has at least 30% of its kinetic energy on the light atoms and their neighbours. The defect's other atoms may have modes of their own, which are given apart, and only where they were calculated and lie over 2% above the bands. The point group is that of the atoms within about 3 Å of the defect, to 0.05 Å. Modes that it makes degenerate are given as one, at their mean, since the cell's shape and its k-points can split them, and can lower the point group too. Wavenumbers are harmonic unless they're called anharmonic, and are for each element's commonest isotope. Whether a mode shows in infrared absorption or Raman scattering isn't calculated. A light atom's force constants and own wavenumbers are with every other atom held, along its three principal axes, and aren't lines of a spectrum. Its quartiles are those of the wavenumbers among which its kinetic energy along that axis is shared once all atoms move. Inside the host's bands these are rough, since they rest mostly on the perfect crystal's force constants, and are no sharp lines. A small v is a vacancy.", "structure_in_r²SCAN": {"shape": "One Hf lies on a 6-fold site of Y, with 1 N at 2.03 Å and 5 O at 2.09 to 2.34 Å. One N lies on a 4-fold site of O, with 1 Hf at 2.03 Å, 3 Y at 2.31 to 2.34 Å and 2 O at 2.86 to 2.92 Å. Those two atoms are 2.03 Å apart.", "point_group": "C1", "atoms_Å": {"N#1": "0.000 0.000 0.000", "Hf#2": "-1.508 0.917 -1.012", "Y#3": "1.403 0.958 1.560", "Y#4": "1.422 -1.661 -0.734", "Y#5": "-1.185 -1.306 1.540", "O#6": "-2.822 -0.438 0.145"}, "largest_force_left_eV/Å": 0.007}, "electrons_in_r²SCAN": {"net_spin_μB": 1, "least_gap_within_one_spin_at_the_k_point_eV": 1.22, "energies_of_other_net_spins_above_it_unrelaxed_eV": {"3 μB": 4.24}}, "top_of_the_host's_phonon_bands_in_r²SCAN": "619 cm⁻¹, from the force constants of a perfect cell of 160 sites. Those lack the long-range field of the longest longitudinal optical waves, which may lie higher, or in a gap. Without that field a gap among the optical bands can also close, and a mode in it then isn't listed.", "local_modes": [{"r²SCAN_wavenumber_cm⁻¹": 722, "degeneracy": 1, "lies": "17% above the host's phonon bands", "motion": "It mainly stretches Hf#2–N#1.", "shares_of_its_kinetic_energy": {"N#1": 0.76, "O#6": 0.03}, "moves_for_a_longest_of_1": {"N#1": "0.78 -0.41 0.47", "O#6": "-0.12 -0.10 0.08"}, "changes_of_bonds_with_those_moves": {"N#1–Hf#2": 1.03, "N#1–Y#4": -0.64, "N#1–Y#3": -0.63, "N#1–Y#5": -0.14, "N#1–O#6": 0.82}, "direction_of_N#1's_move": "17° from a ⟨111⟩ direction", "isotopes_in_r²SCAN": [{"change": "¹⁵N in place of ¹⁴N at N#1", "wavenumber_cm⁻¹": 704, "shift_cm⁻¹": -18.3}], "by_method_cm⁻¹": {"r²SCAN": 722, "HSE06": 724, "PBEsol": 695, "RPBE": 713}, "methods'_range_as_%_of_their_mean": 4.0}], "light_atoms_in_r²SCAN": [{"atom": "N#1", "neighbours_Å": {"Hf#2": 2.034, "Y#4": 2.307, "Y#3": 2.307, "Y#5": 2.341, "O#6": 2.86}, "principal_axes": [{"axis": "-0.79 0.41 -0.46", "force_constant_eV/Å²": 23.0, "own_wavenumber_cm⁻¹": 668, "quartiles_cm⁻¹": [720, 720, 720]}, {"axis": "0.60 0.65 -0.46", "force_constant_eV/Å²": 10.3, "own_wavenumber_cm⁻¹": 448, "quartiles_cm⁻¹": [350, 450, 520]}, {"axis": "-0.12 0.64 0.76", "force_constant_eV/Å²": 9.95, "own_wavenumber_cm⁻¹": 440, "quartiles_cm⁻¹": [390, 410, 490]}]}], "bonds_by_method_Å": {"N#1–Hf#2": {"r²SCAN": 2.034, "HSE06": 2.029, "PBEsol": 2.044, "RPBE": 2.038}}, "host_crystal": {"primitive_cell_Å": ["5.3045 5.3045 5.3045", "5.3045 -5.3045 -5.3045", "-5.3045 5.3045 -5.3045"], "supercell_matrices": {"80 sites": [[1, 0, 1], [0, 1, 1], [-1, -1, 0]]}}, "run_times": ["r²SCAN relaxation, force constants and local modes, in VASP, in the small cell (80 atoms): 4,271 s on 16 vCPUs (AMD EPYC).", "HSE06 relaxation and displacements, in VASP, in the small cell (80 atoms): 3,560 s on 32 vCPUs (Intel Xeon).", "PBEsol relaxation and displacements, in VASP, in the small cell (80 atoms): 1,005 s on 16 vCPUs (AMD EPYC).", "RPBE relaxation and displacements, in VASP, in the small cell (80 atoms): 1,216 s on 16 vCPUs (Intel Xeon).", "r²SCAN single point at another spin, in VASP, in the small cell (80 atoms): 365 s on 16 vCPUs (AMD EPYC)."]}